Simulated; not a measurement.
{"series": "Pairs of Be on a site of Si with a defect between the sites in 4H-SiC, at the charge -1", "what_changes": "the partner", "about": "These values are gathered from the members' own records, and the series may have further members that aren't given here. A pair of members is compared in the methods that have both. The methods disagree on it if two put it in opposite orders, each by more than any stated margin, and it's otherwise too close to tell if one is within that margin. Signs are counted likewise. A percentage is null where the mean size is within the margin. Agreement between methods doesn't show that they're right.", "quantities": [{"quantity": "the relaxation volume with the Fermi level tied to the valence band's edge, in Å³", "methods_and_checks": ["Plane-wave PAW DFT, from supercells' stresses, with each method on its own lattice. Against measurements, and as a share of their mean size, HSE06 missed the volumes of 12 dopants in Si, Ge, GaAs and diamond by 20% on average, the pressure shifts of 16 levels in Si, Ge, GaAs and InP by 19%, and the traceless dipoles of 6 defects in Si and diamond by 26%, with every clear sign right. Most of those levels' shifts are largely the band's own. No other host was checked, and so no oxide or nitride."], "members": [{"member": "an interstitial F", "HSE06": 8.1, "DD-r²SCAN": 8.2, "r²SCAN": 8.2}, {"member": "an interstitial H", "HSE06": 2.8, "DD-r²SCAN": 2.9, "r²SCAN": 2.8}, {"member": "an interstitial O", "HSE06": 8.2, "DD-r²SCAN": 8.4, "r²SCAN": 8.4, "HSEsol": 8.0}], "agreement": {"margin": 0.7, "all methods": {"on_each_member's_sign": {"agree": 3, "disagree": 0}, "on_each_pair's_order": {"agree": 2, "disagree": 0, "too_close_to_tell": 1}}, "DD-r²SCAN against HSE06": {"on_each_member's_sign": {"agree": 3, "disagree": 0}, "on_each_pair's_order": {"agree": 2, "disagree": 0, "too_close_to_tell": 1}, "mean_difference": 0.133, "mean_absolute_difference_as_percent_of_the_mean_size": 2.1, "mean_absolute_difference_in_changes_between_members_as_percent_of_their_mean_size": 1.9}, "r²SCAN against HSE06": {"on_each_member's_sign": {"agree": 3, "disagree": 0}, "on_each_pair's_order": {"agree": 2, "disagree": 0, "too_close_to_tell": 1}, "mean_difference": 0.1, "mean_absolute_difference_as_percent_of_the_mean_size": 1.6, "mean_absolute_difference_in_changes_between_members_as_percent_of_their_mean_size": 3.7}}}]}